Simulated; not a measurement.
{"title": "Pb (adatom) + Ge (top layer) → Pb (top layer) + Ge (adatom), on Ge(001)-2×1", "sort": "incorporation of an adatom", "process": "epitaxy on Ge from the vapour, or its doping, pretreatment or contamination", "equation": "Pb (adatom) + Ge (top layer) → Pb (top layer) + Ge (adatom)", "surface": "Ge(001)-2×1: rows of dimers, eight to a cell. It is clean.", "series": [{"series": "incorporation of an adatom, as the dopant changes (crystal: Ge; face: (001)-2×1; cover: none)", "what_changes": "the dopant", "here": "Pb"}, {"series": "incorporation of an adatom, as the crystal changes (dopant: Pb; face: (001)-2×1; cover: none)", "what_changes": "the crystal", "here": "Ge"}], "method": {"slab": "The slab has 7 atomic layers, and was built at the bulk's r²SCAN+rVV10 lattice constants. Its lowest two layers are held, as is the underside's ending of H. The top's reconstruction and cover were chosen, and weren't tested against others. For this record DFT relaxed all but the 64 held atoms of the slab's 145 (PbGe₁₁₂H₃₂), in a periodic cell of 16.00 by 16.00 Å at 90° (2.56 nm²) that is 25 Å high.", "dft": "Plane-wave PAW DFT in our DFT code, with a cutoff of 510 eV (around which the plane waves fade out), the single k-point (0.25, 0.25), Gaussian smearing of 0.02 eV and a dipole correction. Structures were converged on r²SCAN+rVV10's own forces, to 0.03 eV/Å unless a doubt says otherwise, by our optimiser, in which a learned potential only chooses the next point. Each energy is then a single point with a search for lower electronic states, magnetic ones included. The values in HSE06-D3(BJ), rev-vdW-DF2 and RPBE are such single points on r²SCAN+rVV10's structures, and not those methods' own minima or saddles. RPBE has no dispersion term, so can put a state that dispersion binds, as it does a large adsorbed molecule, far too high.", "search": "Where a state's sites or forms were searched, that was done with the potential PET-MAD (PET-MAD-S 1.6, learned from r²SCAN without spin), with D3(BJ) added. DFT relaxed the lowest few, and its lowest is given, passing over any that were seen to have split or swapped atoms. A lower form may exist."}, "known_errors": ["This sort of energy hasn't been checked against measurements.", "On our structures, mostly of non-metals, VASP's single points repeated 133 of r²SCAN+rVV10's barriers to 0.008 eV on average (1% of their mean size), and 159 reaction energies to 0.012 eV (1%). A finer k-mesh moved such values by under 0.01 eV on average (under 1%), and by 0.17 eV at most.", "Energies are electronic ones, extrapolated to no smearing, with no zero-point, thermal or entropy terms and no spin–orbit coupling. They hold for this slab and coverage, and the slab's size wasn't varied for this case."], "values": [{"quantity": "incorporation energy", "definition": "The change in energy as an adatom of Pb and one Ge atom of the top layer swap roles, which is negative where that is favoured. Each adatom is in the lowest place that was found near the site, other than those in which it enters the lattice, which can be lower. No path between the two was calculated.", "eV": {"r²SCAN+rVV10": 0.2, "HSE06-D3(BJ)": 0.2, "rev-vdW-DF2": 0.19, "RPBE": 0.22}, "agreement": "The slab's 3 methods with dispersion agree on the sign, and span 0.01 eV, or 5% of r²SCAN+rVV10's value. RPBE, without dispersion, has the same sign as r²SCAN+rVV10."}], "states": {"about": "All of these are r²SCAN+rVV10's, unless a key names another method. An atom's number is its place in the cell, and a bonded neighbour is any atom within about 1.3 times the sum of the covalent radii, which at a saddle can be a mere contact. Bader's charges are left out where their basins were doubtful, and on a slab with covalent bonds between like atoms, where their signs can mislead. Löwdin's are on another scale, and are too positive by the electrons that their orbitals miss, as their mean shows. A slab's gap and edges are those of the whole thin slab at its k-points, surface states and underside included, so they aren't the material's own. Those points omit Γ, so they can overstate even the slab's gap, and serve only to compare states. The dipole is the whole cell's, and is positive where its positive end is on top.", "each": [{"state": "Pb as an adatom", "formula": "PbGe₁₁₂H₃₂", "forms_relaxed_by_dft": 8, "bonded_neighbours_Å": {"Pb145": "Ge8 2.76, Ge12 2.89, Ge24 2.93", "Ge11": "Ge23 2.44, Ge27 2.44, Ge12 2.50"}, "loewdin_charges_e": {"Pb145": 0.34, "Ge11": 0.21, "mean of all atoms": 0.03}, "gap_eV": {"r²SCAN+rVV10": 0.61, "HSE06-D3(BJ)": 0.94}, "band_edges_from_the_vacuum_eV": {"r²SCAN+rVV10": {"highest_filled": -4.88, "lowest_empty": -4.27}, "HSE06-D3(BJ)": {"highest_filled": -4.95, "lowest_empty": -4.01}}, "dipole_e_Å": 0.09, "positions_Å": "Ge8 11.19 4.07 15.40; Ge11 8.91 7.96 14.89; Ge12 11.33 7.92 15.49; Ge23 8.07 5.81 14.13; Ge24 11.88 6.01 13.89; Ge27 8.10 10.14 14.15; Pb145 12.96 5.81 16.61"}, {"state": "Pb in the top layer, and the Ge atom that it displaced as an adatom nearby", "formula": "PbGe₁₁₂H₃₂", "forms_relaxed_by_dft": 8, "bonded_neighbours_Å": {"Ge145": "Ge10 2.48, Ge26 2.57, Ge14 2.58", "Pb11": "Ge27 2.80, Ge23 2.81, Ge12 2.87"}, "loewdin_charges_e": {"Ge145": 0.05, "Pb11": 0.15, "mean of all atoms": 0.03}, "gap_eV": {"r²SCAN+rVV10": 0.66, "HSE06-D3(BJ)": 1.0}, "band_edges_from_the_vacuum_eV": {"r²SCAN+rVV10": {"highest_filled": -4.95, "lowest_empty": -4.29}, "HSE06-D3(BJ)": {"highest_filled": -5.04, "lowest_empty": -4.04}}, "dipole_e_Å": 0.03, "positions_Å": "Ge10 3.09 8.13 15.37; Pb11 8.49 8.03 16.12; Ge12 11.15 7.99 15.03; Ge14 3.29 11.88 15.50; Ge23 8.05 6.09 14.14; Ge26 3.93 10.06 13.83; Ge27 8.03 9.94 14.12; Ge145 4.64 9.83 16.29"}]}, "run_times": ["relaxations with the learned potential PET-MAD and D3(BJ), 2 runs (145 atoms): 277 to 661 s each on 8 vCPUs (AMD EPYC).", "r²SCAN+rVV10 relaxation in our DFT code, with the learned potential PET-MAD choosing the steps, 16 runs (145 atoms): 137 to 743 s each on 16 vCPUs (AMD EPYC, Intel Xeon).", "r²SCAN+rVV10 single point in our DFT code, with a search for lower electronic states, 16 runs (145 atoms): 293 to 1,169 s each on 16 vCPUs (AMD EPYC, Intel Xeon).", "rev-vdW-DF2 single point in our DFT code, with a search for lower electronic states, 2 runs (145 atoms): 170 to 281 s each on 16 vCPUs (AMD EPYC).", "RPBE single point in our DFT code, with a search for lower electronic states, 2 runs (145 atoms): 193 to 213 s each on 16 vCPUs (AMD EPYC).", "HSE06-D3(BJ) single point in our DFT code, with a search for lower electronic states, 2 runs (145 atoms): 34 to 35 s each on one H100."]}